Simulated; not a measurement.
{"formula": "RaCa2(CO3)2F2", "space_group": "Cmcm", "property": "orbital make-up of the electronic states", "method": {"name": "r²SCAN, with Löwdin's projections of the states", "program": "our DFT code", "known_error": "In our tests on 61 crystals, our DFT code and VASP agreed within 0.05 eV on a centre and 1 point on a share nine times in ten, but another choice of orbitals often changes a share by 10 to 60% of itself, and typically moves a centre by 0.1 eV, or by 0.3 for an early metal's d and 0.7 for a metal's p."}, "notes": ["Our DFT code projects the states on free atoms' orbitals, made orthogonal by Löwdin's method, and our own script averages over energy, so counts and shares are approximate.", "A shell's centre is the mean energy of the middle 80% of its filled states, over all its element's atoms, and its marks are the means around their 10% and 90% points. Its count includes its share of the bonds, so a formally empty shell has one too.", "What a shell has below the lowest energy that is counted, as in the 2s bands of N, O and F, is left out, so its count can be short.", "Energies are from the valence-band top, and states are counted down to −12 eV. A shell may have gaps between its marks, so its centre is a mean and needn't be a level. Weight in a distant band can pull a mark far out, and the centre too.", "The shares of the highest filled and the lowest empty state are means over any states that are degenerate with them. Those within 0.3 eV can differ, since a flatter band nearby can outweigh that state.", "The rest of the states lies in shells that aren't named, such as most elements' outer s, or in no orbital, as between the atoms. Most metals' empty p shells aren't projected on, so their neighbours' counts and shares take in part of that weight.", "The empty d shells of Ra and Ca are projected on for the shares, and not for the counts.", "The d shells of Ra and Ca are wide enough to take in part of the neighbours' states, so their weight in the filled states can be too high.", "The values leave out spin–orbit coupling.", "The remaining notes are on the crystal's structure and ground state.", "Nearly all the compounds of Ra from which the hull is built are copies of like elements' compounds, so a missing competing phase is likelier than usual.", "The gap in r²SCAN is typically 20 to 30% too narrow, by our tests."], "structure": {"cell": {"a": 12.633, "b": 5.903, "c": 9.495}, "sites": [["Ra", "4c", 0, 0.005, 0.25], ["Ca", "8e", 0.3533, 0, 0], ["C", "8g", 0.245, 0.6554, 0.25], ["O", "8g", 0.1433, 0.6268, 0.25], ["O", "16h", 0.2051, 0.1643, 0.1324], ["F", "8f", 0, 0.2691, 0.4952]], "relaxed_in": "r²SCAN", "starting_structure": "a guess, made by putting other elements into another crystal's structure, with its cell estimated from like compounds, by learned potentials and a fit to DFT's volumes"}, "values": {"filled_shells": {"C 2p": {"electrons_per_atom": 1.4, "centre_eV": -5.73, "lower_mark_eV": -6.5, "upper_mark_eV": -4.7}, "O 2p": {"electrons_per_atom": 4.9, "centre_eV": -2.85, "lower_mark_eV": -6.7, "upper_mark_eV": -0.5}, "F 2p": {"electrons_per_atom": 5.8, "centre_eV": -2.73, "lower_mark_eV": -3.2, "upper_mark_eV": -2.1}}, "shares_within_0.3_eV_of_the_valence_band_top_percent": {"O 2p": 94, "Ca 3d": 3, "F 2p": 1, "Ra 6d": 1, "the rest": 1}, "shares_within_0.3_eV_of_the_conduction_band_bottom_percent": {"C 2p": 44, "O 2p": 26, "Ca 3d": 17, "Ra 6d": 6, "F 2p": 1, "the rest": 6}, "shares_of_the_highest_filled_state_percent": {"O 2p": 96, "F 2p": 2, "Ca 3d": 1, "the rest": 1}, "shares_of_the_lowest_empty_state_percent": {"C 2p": 43, "O 2p": 24, "Ca 3d": 21, "Ra 6d": 6, "the rest": 6}}, "ground_state": {"method": "r²SCAN", "program": "our DFT code", "energy_above_hull_meV_per_atom": 0, "magnetic_order": "none"}, "run_times": {"this_property": ["Our DFT code, r²SCAN single point with density of states, 2 runs (26 atoms, 75 k-points, 726-point k-mesh for the density of states): 48 to 78 s each on 16 vCPUs (Intel Xeon).", "Of these, the runs added for the analysis of the shells (methods run: r²SCAN) used 13 vCPU-minutes.", "Of these, the runs added for the analysis of the band edges (methods run: r²SCAN) used 21 vCPU-minutes.", "A calculation may also rest on runs that weren't added for it."]}}